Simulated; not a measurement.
{"reaction": "Rh(CH2CHCH2)3 + SiH2Cl2 → Rh(CH2CHCH2)2Cl + SiH2ClCH2CHCH2", "what": "Exchange of ligands in the gas: CH2CHCH2 on Rh changes places with Cl on the Si of SiH2Cl2.", "abbreviations": {"CH2CHCH2": "allyl"}, "about": "One reaction of two uncharged molecules in the gas. The first is a precursor for atomic layer or chemical vapour deposition, a fragment of one or the product of its earlier exchanges, and the other a co-reactant, etchant, by-product or radical that it may meet. Such reactions run where doses overlap, and are only analogues of those on a surface. The reaction was listed by rule, so the same pair may react faster in another way, and its molecules may never have been made. Each is taken as a monomer, though some, such as BH3 and many of Al's, dimerise. Formulas show which atoms are joined, and no multiple bonds.", "method": {"program": "PySCF 2.15.1, in Gaussian basis sets with density fitting. Elements beyond Kr have scalar-relativistic core potentials, and lighter ones no relativity.", "search": "The learned potential OrbMol-v2 searched each molecule's shapes, conformers and spins. It sought the path from random guesses with the bonds half made, and by drawing the free molecules together, and followed each saddle down on both sides. Isomers of one complex are taken to interconvert freely.", "structures": "The lowest few forms of each molecule and the lowest path's saddles were relaxed in ωB97X-D3(BJ), in def2-TZVP with def2-SVP on C and H. So were that path's intermediates, and the reactants' complex and the deepest one where the potential binds them by over 34 kJ/mol, in one whole spin. That functional also gave the harmonic vibrations (by finite differences), the dipoles, the Mayer bond orders and the Hirshfeld charges, whose free atoms are spherical, spin-restricted Hartree–Fock ones.", "energies": "Single points on those structures in def2-TZVPD, with no counterpoise correction. ωB97M-V is the main method, and each molecule has the spin that is lowest in it. Open shells are unrestricted, and so is a singlet saddle, pair's complex or molecule with a partly filled d shell, where ωB97X-D3(BJ) finds that lower. Those states were tested for stability only in that functional, from which the others start. The d⁰ molecules of Cr, Ru and Os were tested too, unless a doubt says otherwise, but are taken as open shells only where all four functionals prefer that by 8 kJ/mol or more, since exact exchange favours it. Other singlet molecules are restricted and untested. r²SCAN has no exact exchange, and usually puts barriers too low. Spin–orbit coupling is left out, but for the levels of free O, OH and halogen atoms, which are from separate first-order PBE0 runs in our DFT code.", "thermal_terms": "Ideal gases at 1 bar, of rigid rotors with unscaled harmonic vibrations, each in one conformer. The entropy of modes under about 100 cm⁻¹ is damped by Grimme's formula. All the methods share these terms.", "rates": "Transition-state theory from the free reactants over each saddle, with Eckart's tunnelling. That is in series with their meeting, as hard spheres 5 Å across, and with the products' parting, by detailed balance with such a meeting (or for a single product, with its falling apart at kT/h). They're forward rates, in the limit of high pressure, with any complex in a steady state. An error of 10 kJ/mol changes one eightfold at 300 °C. The shared entropies' error can be tenfold too, and isn't in the spread."}, "known_errors": ["Against measurements on small molecules, ωB97M-V missed three of our five marks. Its reaction enthalpies are off by 7 kJ/mol on average (8%) in 27 cases with no transition metal, which passed, and by 20 (24%) in 14 with one, which missed. Its 16 rates of abstraction are off threefold on average, which passed. Its 12 other rates are off twentyfold, and their changes between like cases by 106%, which missed. The worst are its only two of transition metals: Ti(NMe2)4 with NH3 is ten million times too slow, for no known reason, and Fe(CO)4 with H2, which changes spin, 20,000 times too fast. Its 20 activation energies are off by 7 kJ/mol (42%), which missed. In that order CCSD(T), which lacks that Ti case, is off by 6%, 16%, elevenfold, eightfold and 21%. Four more cases have no calculated rate. Nearly all the rates are of silanes and germanes, and none is of Mo, W, Ru, Rh or Ir, nor of an exchange between centres, a silylation, an addition to an oxo or a transfer of O.", "In 47 random cases with a rate, most of them small, a separate search from other random starts gave one over ten times higher in 1 (2%), by 300,000 times, and over ten times lower in 2.", "DFT refines only the potential's lowest saddle for a stage, unless that fails. "], "molecules": {"Rh(CH2CHCH2)3": {"spin": "singlet", "reacting_bonds": ["Rh–C 2.13 Å, order 0.49; summed over that group's 3 donor atoms, 1.77"], "charges_e": ["Rh +0.39"], "dipole_D": 0.42, "symmetry_number": 1}, "SiH2Cl2": {"spin": "singlet", "reacting_bonds": ["Si–Cl 2.04 Å, order 1.18"], "charges_e": ["Si +0.35"], "dipole_D": 1.23, "symmetry_number": 2}, "Rh(CH2CHCH2)2Cl": {"search": "This form is from a further search, which started from a like molecule's form. It's 1 kJ/mol under the first search's in ωB97M-V, from which the path was sought.", "spin": "singlet", "reacting_bonds": ["Rh–Cl 2.35 Å, order 0.78"], "charges_e": ["Rh +0.38"], "dipole_D": 5.86, "symmetry_number": 1}, "SiH2ClCH2CHCH2": {"spin": "singlet", "reacting_bonds": ["Si–C 1.87 Å, order 1.05"], "charges_e": ["Si +0.34"], "dipole_D": 1.69, "symmetry_number": 1}}, "reaction_enthalpy_at_298_K_kJ_mol": {"ωB97M-V": 42.6, "PW6B95-D3(BJ)": 40.9, "PBE0-D3(BJ)": 42.4, "r²SCAN-D4": 48.1, "range": "7.2 kJ/mol, 17% of their mean size", "signs": "agree"}, "of_which_zero_point_kJ_mol": -4.1, "reaction_entropy_at_298_K_J_mol_K": 43.7, "ωB97M-V_reaction_free_energy_at_1_bar_kJ_mol": {"100 °C": 27.1, "200 °C": 24.0, "300 °C": 21.0, "400 °C": 18.3}, "paths": [{"whole_spin": "singlet", "tries": 256, "path": "The lowest found. A lower one may exist.", "stages": [{"saddle_between": "the reactants' complex and the products' complex, by descents on the potential, whose saddle is like this one", "imaginary_mode_cm-1": "94i", "enthalpy_over_the_free_reactants_at_298_K_kJ_mol": {"ωB97M-V": 66.2, "PW6B95-D3(BJ)": 58.4, "PBE0-D3(BJ)": 67.0, "r²SCAN-D4": 77.2, "range": "18.8 kJ/mol, 28% of their mean size", "signs": "agree"}, "of_which_zero_point_kJ_mol": 6.3, "entropy_at_298_K_J_mol_K": -185.1, "parting": ["Rh–C 2.36 Å, order 0.41; summed over that group's 3 donor atoms, 0.77", "Si–Cl 2.34 Å, order 0.70"], "forming": ["Rh–Cl 3.41 Å, order 0.12", "Si–C 1.91 Å, order 0.99"], "charge_on_the_first_reactants_atoms_e": 0.55, "structure_Å": "Rh 0.00 0.00 0.00; C 0.28 0.90 2.16; H 1.02 0.25 2.64; H 0.59 1.93 1.95; C -1.05 0.57 2.14; H -1.77 1.32 1.83; C -1.62 -0.71 2.64; H -2.42 -0.46 3.36; H -0.87 -1.31 3.17; C 0.39 -1.36 -1.57; H -0.53 -1.96 -1.56; H 0.71 -1.02 -2.56; C 1.38 -1.56 -0.57; H 2.41 -1.23 -0.76; C 0.98 -1.82 0.75; H 1.72 -1.74 1.54; H 0.13 -2.47 0.97; C 1.32 1.39 -0.75; H 2.18 1.00 -1.31; H 1.59 2.10 0.04; C 0.09 1.58 -1.47; H -0.02 1.24 -2.50; C -1.02 1.92 -0.71; H -0.91 2.53 0.19; H -2.02 1.83 -1.13; Cl -1.68 -3.72 2.28; Si -2.52 -1.85 1.38; H -3.90 -2.27 1.67; H -1.81 -2.13 0.12; Cl -3.40 -0.02 0.22"}], "lowest_complexes_found": [{"what": "the products' complex", "enthalpy_over_the_free_reactants_at_298_K_kJ_mol": {"ωB97M-V": -24.0, "PW6B95-D3(BJ)": -22.1, "PBE0-D3(BJ)": -21.2, "r²SCAN-D4": -16.3, "range": "7.7 kJ/mol, 37% of their mean size", "signs": "agree"}, "entropy_at_298_K_J_mol_K": -181.3, "parting": ["Rh–C 2.28 Å, order 0.46; summed over that group's 3 donor atoms, 0.90", "Si–Cl 3.36 Å, order 0.04"], "forming": ["Rh–Cl 2.41 Å, order 0.71", "Si–C 1.87 Å, order 1.05"], "charge_on_the_first_reactants_atoms_e": 0.33}]}], "rates": {"°C": [100, 200, 300, 400], "log10_rate_constant_cm3_per_molecule_and_s": {"ωB97M-V": [-25.4, -23.3, -22.0, -21.0], "PW6B95-D3(BJ)": [-24.3, -22.5, -21.2, -20.4], "PBE0-D3(BJ)": [-25.5, -23.4, -22.0, -21.0], "r²SCAN-D4": [-27.0, -24.6, -23.0, -21.8], "range": [2.7, 2.1, 1.8, 1.4]}, "ωB97M-V_log10_chance_per_collision": [-15.8, -13.8, -12.5, -11.5], "ωB97M-V_limited_at_300_°C_by": "a saddle", "ωB97M-V_tunnelling_factor_at_the_highest_saddle": [1.0, 1.0, 1.0, 1.0]}, "doubts": ["Some of these results are doubtful; see the notes after them."], "notes_on_the_results": {"doubts": ["On the potential the singlet saddle's descent towards the reactants stops in a strained form, about 33 kJ/mol over them. The way between the two wasn't sought, so the barrier may be higher."]}, "run_times": ["search over shapes, conformers and spins, with the learned potential OrbMol-v2 (25 atoms): 241 s on 16 vCPUs (AMD EPYC).", "ωB97X-D3(BJ) relaxations and vibrations, and single points in four functionals, in PySCF, 3 runs (12 to 25 atoms): 238 to 2,402 s each on 8 vCPUs (AMD EPYC, Intel Xeon).", "search over shapes, conformers and spins, with the learned potential OrbMol-v2, 3 runs (5 to 18 atoms): 13 to 105 s each on 4 vCPUs (Intel Xeon).", "ωB97X-D3(BJ) relaxations and vibrations, and single points in four functionals, in PySCF (5 atoms): 66 s on 4 vCPUs (AMD EPYC).", "search for a reaction's path, with the learned potential OrbMol-v2, 2 runs (30 atoms): 1,896 to 2,223 s each on 16 vCPUs (AMD EPYC).", "ωB97X-D3(BJ) saddle search and vibrations, and single points in four functionals, in PySCF (30 atoms): 4,384 s on 16 vCPUs (Intel Xeon).", "ωB97X-D3(BJ) relaxation of a complex, its vibrations, and single points in four functionals, in PySCF (30 atoms): 3,579 s on 16 vCPUs (AMD EPYC).", "ωB97X-D3(BJ) relaxations and vibrations, and single points in four functionals, in PySCF (18 atoms): 828 s on 16 vCPUs (AMD EPYC)."]}